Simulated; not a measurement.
{"property": "nucleation of a metal on a surface: a small cluster, flat against heaped", "metal": "Ta", "atoms": 2, "substrate": "α-cristobalite SiO₂(101) with 4.9 single silanols per nm²", "series": ["Ta clusters on α-cristobalite SiO₂(101) with 4.9 single silanols per nm², by the number of atoms", "Clusters of 2 atoms on α-cristobalite SiO₂(101) with 4.9 single silanols per nm², by the metal", "Clusters of 2 Ta atoms, by the substrate"], "slab": "The slab was cut from the bulk crystal, with two sheets of tetrahedra. Its lowest layers are held at the bulk's places, and their cut bonds are capped with H. Its top was annealed with the learned potential PET-MAD-S 1.6, and r²SCAN+rVV10 then chose among several forms. Its cell has 112 atoms.", "method": "Plane-wave PAW DFT, with a dipole correction, a 2×2 k-mesh and 0.03 eV of Gaussian smearing, from which the energies are extrapolated to none. r²SCAN+rVV10 (cutoff 570 eV) chose the structures. PBEsol (510 eV) and rev-vdW-DF2 (510 eV) relaxed those again wherever they give a value, with no wider search. All are on r²SCAN+rVV10's lattice. HSE06+D3(BJ) (510 eV) gives single points on r²SCAN+rVV10's structures. In the DFT code each final energy had a search for lower electronic states with collinear spins, which doesn't try every magnetic order. There is no spin–orbit, zero-point or thermal term, and no vibrations were calculated. The free atom is in each method's lowest state, which needn't be the real atom's.", "search": "The learned potentials PET-MAD-S v1.6.0 and PET-OMat-S v1.0.0 (with D3) and a third one relaxed 350 random, grown and altered starts, and any that split or came within 4.3 Å of its periodic image was dropped. r²SCAN+rVV10 at 450 eV on a 1×1 k-mesh shifted off Γ began to relax 20 of their low structures, and went on with 7, of which 4 had the full settings. A potential also chose some of the relaxations' steps, but every structure here ends on DFT's own forces (at most 0.06 eV/Å, or 0.08 in the other relaxed methods).", "definitions": "A cluster is heaped if an atom sits on top of others, or stands over 1.2 Å above one and clearly further from the slab, so an upright one counts. Any other is called flat, and can be tilted, puckered or even three-dimensional. Either may be a saddle. One under which a bond of the slab has parted counts apart, as reacted. Reactions, alloying and defects weren't searched for. But for their difference, the energies are of the lower of flat and heaped, and a positive binding is a gain.", "known_errors": "This method missed our own marks against measurements. In r²SCAN+rVV10, dimers' binding on metals had a median error of 47% (0.09 eV; always guessing the measured median gives 34%), too strong in 6 of 14, with the right sign in 10 of 11 changes over 0.1 eV. Lone atoms' binding, nearly all on metals, had a median error of 26% (0.53 eV; always guessing the measured median gives 15%), too strong in 21 of 26, with the right sign in 48 of 62 changes over 0.1 eV. Whether the flat cluster of six is the lower gave the observed wetting in 50 of 59 pairs, and wrongly said 'wets' in 9 and 'does not wet' in 0, while guessing that metals alone are wetted gets 50. No nitride, silica or passivated face was among these. A search of twice the effort from another seed, on 25 random pairs of this sort, ended over 0.1 eV lower for 8 of 129 structures and as much higher for 1 (by at most 1.2 eV, or 11% of that one's binding against free atoms). It found 6 forms that the first hadn't, and missed 3. With a denser mesh (and a metal one layer thicker) or a wider sheet, the binding per atom of 12 clusters of four against free atoms moved by at most 0.09 eV (2%). Heaped less flat moved by at most 0.11 eV (10% of its mean size), but for one case whose new search missed the lowest heap, by 2.0 eV.", "doubts": ["Some of these results are doubtful; see the notes after them."], "energies_eV": {"heaped less flat, for the whole cluster (positive if flat is lower)": {"r²SCAN+rVV10": 0.59, "PBEsol": 0.69, "HSE06+D3(BJ)": 0.5}, "binding per atom, against lone adatoms": {"r²SCAN+rVV10": 1.96, "HSE06+D3(BJ)": 1.79}, "binding of the last atom, against a lone adatom": {"r²SCAN+rVV10": 3.93, "HSE06+D3(BJ)": 3.59}, "energy per atom over the bulk metal": {"r²SCAN+rVV10": 5.12, "PBEsol": 5.07}, "binding per atom, against free atoms": {"r²SCAN+rVV10": 3.18, "PBEsol": 3.86, "HSE06+D3(BJ)": 2.94}}, "agreement_on_the_sign": {"heaped less flat, for the whole cluster (positive if flat is lower)": "all 3 methods agree", "binding per atom, against lone adatoms": "all 2 methods agree"}, "changes_of_form": ["In rev-vdW-DF2 the flat cluster reacted with the surface."], "reacted_over_the_lowest_intact_in_r²SCAN+rVV10_eV": -5.06, "structures_in_r²SCAN+rVV10": {"surface_cell_ang": [[12.86, 0.0], [-2.05, 12.69]], "flat": {"shape": "a line", "raised_atoms": 0, "distances_between_neighbours_ang": [2.29], "each_atom's_nearest_in_the_slab_ang": ["O 2.00, O 2.22", "O 2.32, O 2.43"], "heights_over_the_clean_slab's_highest_atom_but_H_ang": [0.7, 0.16], "largest_move_of_a_slab_atom_but_H_ang": 0.96, "bader_charge_e": 1.16, "atoms'_Hirshfeld_moments_muB": [0.6, -0.7], "moment_of_the_cell_muB": 0.0, "highest_filled_and_lowest_empty_level_on_the_mesh_from_the_vacuum_eV": [-3.37, -2.11], "binding_within_the_cluster_lifted_off_and_frozen_eV": 3.95, "binding_of_that_frozen_cluster_to_the_slab_eV": 2.41, "distance_to_its_periodic_image_ang": 10.8, "atoms_from_its_middle_ang": ["Ta 1.05 0.35 0.27", "Ta -1.05 -0.35 -0.27"], "nearest_slab_atoms_ang": ["O 1.90 -1.34 -0.40", "O 1.06 2.52 -0.21", "O -2.50 1.41 -0.70", "O -2.05 -0.23 -2.48", "H 2.86 -1.44 -0.37", "Si 0.60 -1.76 -1.85", "H 1.79 2.95 0.26", "H -2.28 2.29 -0.37", "Si -2.85 1.15 -2.31", "Si -2.11 -1.84 -2.88", "O -3.12 -2.54 -1.80", "O 3.42 0.71 -2.14"]}, "heaped": {"shape": "a line", "raised_atoms": 1, "distances_between_neighbours_ang": [2.22], "each_atom's_nearest_in_the_slab_ang": ["H 2.69", "O 2.18, O 2.19"], "heights_over_the_clean_slab's_highest_atom_but_H_ang": [2.46, 0.61], "largest_move_of_a_slab_atom_but_H_ang": 0.54, "bader_charge_e": 0.24, "atoms'_Hirshfeld_moments_muB": [1.0, 0.8], "moment_of_the_cell_muB": 2.0, "highest_filled_and_lowest_empty_level_on_the_mesh_from_the_vacuum_eV": [-3.39, -2.21], "binding_within_the_cluster_lifted_off_and_frozen_eV": 3.99, "binding_of_that_frozen_cluster_to_the_slab_eV": 1.78, "distance_to_its_periodic_image_ang": 11.8, "atoms_from_its_middle_ang": ["Ta -0.61 -0.04 0.93", "Ta 0.61 0.04 -0.93"], "nearest_slab_atoms_ang": ["O 1.05 2.13 -1.38", "O 0.97 -1.98 -1.68", "H -1.80 1.09 -1.20", "H 0.65 -2.63 -1.04", "H 0.70 2.71 -0.69", "Si 1.23 2.71 -2.93"]}, "reacted": {"shape": "a line", "distances_between_neighbours_ang": [2.44], "each_atom's_nearest_in_the_slab_ang": ["H 1.80, H 1.90, O 2.18", "H 1.89, O 1.93, O 1.99, H 2.02"], "heights_over_the_clean_slab's_highest_atom_but_H_ang": [1.63, 0.85], "slab_bonds_parted": {"H–O": 2}, "largest_move_of_a_slab_atom_but_H_ang": 0.45, "bader_charge_e": 2.38, "atoms'_Hirshfeld_moments_muB": [0.6, -0.6], "moment_of_the_cell_muB": 0.0, "highest_filled_and_lowest_empty_level_on_the_mesh_from_the_vacuum_eV": [-4.15, -2.73], "distance_to_its_periodic_image_ang": 10.6, "atoms_from_its_middle_ang": ["Ta 1.13 -0.23 0.39", "Ta -1.13 0.23 -0.39"], "nearest_slab_atoms_ang": ["H 0.29 1.35 0.50", "H -0.54 -0.46 1.27", "O -1.54 -1.23 -1.58", "O -1.52 2.01 -1.19", "O 2.38 -1.08 -1.18", "H 2.42 -2.06 -1.21", "H -3.85 1.84 -1.22", "Si -1.21 2.79 -2.56", "Si 2.57 -0.34 -2.69"]}}, "states_in_HSE06+D3(BJ)": {"flat": {"moment_of_the_cell_muB": 0.0, "highest_filled_and_lowest_empty_level_on_the_mesh_from_the_vacuum_eV": [-3.6, -1.84]}, "heaped": {"moment_of_the_cell_muB": 2.0, "highest_filled_and_lowest_empty_level_on_the_mesh_from_the_vacuum_eV": [-3.57, -2.02]}, "clean slab": {"band_edges_from_the_vacuum_on_a_2x2_mesh_through_Gamma_eV": [-9.17, -1.4]}, "D3's_part_of_heaped_less_flat_which_can_jump_with_coordination_eV": 0.17}, "lone_adatom": {"binding_against_the_free_atom_eV": {"r²SCAN+rVV10": 1.22, "HSE06+D3(BJ)": 1.15}, "in_r²SCAN+rVV10": {"each_atom's_nearest_in_the_slab_ang": ["O 2.14, O 2.16"], "heights_over_the_clean_slab's_highest_atom_but_H_ang": [0.55], "largest_move_of_a_slab_atom_but_H_ang": 0.58, "bader_charge_e": 0.31, "atoms'_Hirshfeld_moments_muB": [2.7], "moment_of_the_cell_muB": 3.0, "highest_filled_and_lowest_empty_level_on_the_mesh_from_the_vacuum_eV": [-3.37, -2.01]}}, "free_atom's_unpaired_electrons": {"r²SCAN+rVV10": 3.0, "PBEsol": 3.0, "rev-vdW-DF2": 3.0, "HSE06+D3(BJ)": 3.0}, "bulk_metal_cohesive_energy_eV": {"r²SCAN+rVV10": 8.3, "PBEsol": 8.93, "rev-vdW-DF2": 8.26}, "clean_slab_in_r²SCAN+rVV10": {"band_edges_from_the_vacuum_on_a_2x2_mesh_through_Gamma_eV": [-8.31, -1.59]}, "notes_on_the_results": {"doubts": ["Under the flat cluster, a slab atom over 4.5 Å away moved by 1.4 Å, so its energy may include a change of the surface itself.", "With 1 and 2 Ta a reacted structure lies lower in r²SCAN+rVV10, so the intact ones that the energies use are only metastable."]}, "run_times": ["relaxations with a learned potential, and not DFT, 6 runs (113 to 114 atoms): 1 to 20 s each on one shared H100.", "search for a cluster's structures on the learned potential PET-MAD-S v1.6.0, 2 runs (113 to 114 atoms): 596 to 1,049 s each on 8 vCPUs (AMD EPYC).", "search for a cluster's structures on the learned potential PET-OMat-S v1.0.0, 2 runs (113 to 114 atoms): 618 to 877 s each on 8 vCPUs (AMD EPYC, Intel Xeon).", "r²SCAN+rVV10 points of a first look at a cluster, in the DFT code, 19 runs (113 to 114 atoms): 219 to 606 s each on 8 vCPUs (AMD EPYC, Intel Xeon).", "r²SCAN+rVV10 points of a first look at a cluster (first steps chosen on PET-MAD-S v1.6.0, corrected to them), in the DFT code, 6 runs (113 to 114 atoms): 266 to 533 s each on 8 vCPUs (AMD EPYC).", "r²SCAN+rVV10 points of a first look at a cluster (first steps chosen on PET-OMat-S v1.0.0, corrected to them), in the DFT code, 5 runs (113 to 114 atoms): 283 to 480 s each on 8 vCPUs (AMD EPYC, Intel Xeon).", "r²SCAN+rVV10 points that relax a cluster, in the DFT code, 7 runs (113 to 114 atoms): 160 to 1,372 s each on 8 vCPUs (AMD EPYC).", "r²SCAN+rVV10 points that relax a cluster (first steps chosen on PET-MAD-S v1.6.0, corrected to them), in the DFT code, 4 runs (113 to 114 atoms): 238 to 1,081 s each on 8 vCPUs (AMD EPYC).", "r²SCAN+rVV10 points that relax a cluster, with the search for lower states (first steps chosen on PET-MAD-S v1.6.0, corrected to them), in the DFT code, 2 runs (113 to 114 atoms): 486 to 632 s each on 16 vCPUs (AMD EPYC).", "r²SCAN+rVV10 points that relax a cluster, with the search for lower states, in the DFT code, 4 runs (113 to 114 atoms): 549 to 661 s each on 16 vCPUs (AMD EPYC).", "PBEsol points that relax a cluster, with the search for lower states (first steps chosen on PET-MAD-S v1.6.0, corrected to them), in the DFT code (114 atoms): 512 s on 16 vCPUs (AMD EPYC).", "rev-vdW-DF2 points that relax a cluster, with the search for lower states (first steps chosen on PET-MAD-S v1.6.0, corrected to them), in the DFT code (114 atoms): 962 s on 16 vCPUs (AMD EPYC).", "rev-vdW-DF2 points that relax a cluster, with the search for lower states, in the DFT code, 4 runs (113 to 114 atoms): 328 to 1,056 s each on 16 vCPUs (AMD EPYC).", "HSE06+D3(BJ) single point of a cluster on its slab, with the search for lower states, in the DFT code, 2 runs (114 atoms): 53 to 93 s each on one H200.", "r²SCAN+rVV10 single points of a cluster lifted off its slab, with the search for lower states, in the DFT code, 2 runs (2 atoms): 111 to 147 s each on 8 vCPUs (AMD EPYC).", "PBEsol points that relax a cluster, with the search for lower states, in the DFT code, 3 runs (113 to 114 atoms): 319 to 900 s each on 16 vCPUs (AMD EPYC).", "r²SCAN+rVV10 relaxation of a clean slab (112 atoms): 195 s on 16 vCPUs (AMD EPYC).", "test of whether clusters break a slab's bonds, on the learned potential PET-MAD-S v1.6.0 (116 atoms): 407 s on 4 vCPUs (AMD EPYC).", "test of whether clusters break a slab's bonds, on the learned potential PET-OMat-S v1.0.0 (116 atoms): 454 s on 4 vCPUs (AMD EPYC).", "drawing of a cluster's random starts, 14 runs (113 to 118 atoms): 1 to 2 s each on 4 vCPUs (AMD EPYC).", "r²SCAN+rVV10 points that relax a cluster (first steps chosen on PET-OMat-S v1.0.0, corrected to them), in the DFT code (113 atoms): 885 s on 8 vCPUs (AMD EPYC).", "PBEsol relaxation of a clean slab, 2 runs (112 atoms): 44 to 84 s each on 16 vCPUs (AMD EPYC).", "rev-vdW-DF2 relaxation of a clean slab, 2 runs (112 atoms): 49 to 113 s each on 16 vCPUs (AMD EPYC).", "HSE06+D3(BJ) single point of a cluster on its slab, with the search for lower states, in the DFT code (113 atoms): 85 s on one H100.", "r²SCAN+rVV10 single point of a clean slab, with the search for lower states, in the DFT code (112 atoms): 94 s on 16 vCPUs (AMD EPYC).", "r²SCAN+rVV10 states of a free atom in the DFT code (1 atoms): 64 s on 8 vCPUs (AMD EPYC).", "r²SCAN+rVV10 relaxation of a bulk metal in the DFT code (1 atoms): 18 s on 8 vCPUs (AMD EPYC).", "r²SCAN+rVV10 single point of a clean slab, for its band edges, in the DFT code (112 atoms): 8 s on one H200.", "PBEsol single point of a clean slab, with the search for lower states, in the DFT code (112 atoms): 57 s on 16 vCPUs (AMD EPYC).", "PBEsol states of a free atom in the DFT code (1 atoms): 22 s on 8 vCPUs (AMD EPYC).", "PBEsol relaxation of a bulk metal in the DFT code (1 atoms): 12 s on 8 vCPUs (AMD EPYC).", "rev-vdW-DF2 single point of a clean slab, with the search for lower states, in the DFT code (112 atoms): 94 s on 16 vCPUs (AMD EPYC).", "rev-vdW-DF2 states of a free atom in the DFT code (1 atoms): 44 s on 8 vCPUs (AMD EPYC).", "rev-vdW-DF2 relaxation of a bulk metal in the DFT code (1 atoms): 13 s on 8 vCPUs (AMD EPYC).", "HSE06+D3(BJ) single point of a clean slab, with the search for lower states, in the DFT code (112 atoms): 38 s on one H200.", "HSE06+D3(BJ) states of a free atom in the DFT code (1 atoms): 63 s on 8 vCPUs (AMD EPYC).", "HSE06+D3(BJ) single point of a clean slab, for its band edges, in the DFT code (112 atoms): 12 s on one H200."]}